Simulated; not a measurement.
{"title": "Diffusion of Pt through NbB₂, as an interstitial", "series": ["Guests in NbB₂, between the sites", "Pt in conducting borides, oxides and phosphides, between the sites"], "method": "Plane-wave PAW DFT in our DFT code, in a neutral periodic cell of the ideal crystal, of fixed size, at 0 K, with no zero-point energy or spin–orbit coupling. The learned potentials PET-MAD-S 1.6 and PET-OMat-S 1.0 proposed starting structures, and give none of the values. r²SCAN relaxed them with quicker settings: a 2×2×2 k-mesh, a smearing of 0.2 eV, coarser grids, larger cores for a host's late metals, and plane waves that fade out around 390 eV. r²SCAN's energies are single points at those structures, on a 6×6×5 mesh (interpolated from a coarser one) with that cutoff at 570 eV and a search for lower electronic and magnetic states, and are extrapolated from a smearing of 0.1 eV to none. PBEsol, RPBE and optB86b-vdW gave single points on the coarse mesh, with spin only where r²SCAN has moments and with those structures stretched to each one's own lattice, and take r²SCAN's correction for the mesh.", "search": "As the barrier was high, each potential led a search of its own. In the one that is kept, the potential found 17 forms and tried 71 paths between them. Over both, r²SCAN made 81 relaxations, screened the saddles that could matter by single points, and made 69 climbing-image elastic bands, from bent starts. No saddle's vibrations were calculated. The search lets the guest push out a host atom that stays near, but adds no other defect to the ideal crystal. This is diffusion through the perfect lattice, while in a real film grain boundaries are often much faster.", "definitions": "The migration barrier is the highest saddle of the lowest path found on which the guest can travel without end, over the defect's lowest form. The highest saddle over the guest's own element is the solution energy plus the barrier. The guest comes from face-centred cubic Pt. A relaxation volume is by how much the defect would swell the crystal at a fixed shape (which the bulk modulus also assumes), and directions are on the conventional cell's three axes.", "known_errors": "Interstitials' barriers in compounds haven't been checked against measurements. In tests, a final mesh 1.6 times as dense moved 9 barriers by 0.01 eV on average (0.4% of their size, and 0.03 eV at most), and 21 vacancies' formation energies by 0.03 eV on average (1.4% of their size, and 0.13 eV at most). Cells of twice the size moved 14 barriers by 0.09 eV on average (3.0% of their size, and 0.39 eV at most), and 12 vacancies' formation energies by 0.07 eV on average (2.3% of their size, and 0.29 eV at most). VASP in our DFT code's place moved 7 barriers by 0.01 eV on average (0.3% of their size, and 0.02 eV at most), and 4 vacancies' formation energies by 0.01 eV on average (0.3% of their size, and 0.02 eV at most). The search can miss a lower path or form. Of 53 routes that a test searched again, twice as hard and with other potentials, 4 ended with a saddle or a resting form over 0.1 eV lower, and 2 with one that much higher, by up to 23% of the barrier. ", "host": {"name": "NbB₂", "structure": "AlB₂ type", "space_group": "P6/mmm (191)", "r²SCAN lattice constants, Å": [3.102, 3.102, 3.324], "r²SCAN bulk modulus, GPa": 297, "supercell": "192 sites, at least 12.41 Å from their images", "formation energy, eV per atom": {"r²SCAN": -0.75, "PBEsol": -0.79, "RPBE": -0.71, "optB86b-vdW": -0.74}, "r²SCAN mean Bader charges, e": {"Nb": 1.42, "B": -0.71}}, "values": {"migration barrier, eV": {"r²SCAN": 4.57, "PBEsol": 4.49, "RPBE": 4.39, "optB86b-vdW": 4.38}, "solution energy, eV": {"r²SCAN": 6.58, "PBEsol": 6.85, "RPBE": 6.47, "optB86b-vdW": 6.62}, "highest saddle over the guest's own element, eV": {"r²SCAN": 11.15, "PBEsol": 11.34, "RPBE": 10.86, "optB86b-vdW": 11.0}, "directions": "That barrier is for travel within the (0 0 1) plane or any equivalent.", "migration barrier in all three dimensions (an upper bound), eV": {"r²SCAN": 4.66, "PBEsol": 4.53, "RPBE": 4.45, "optB86b-vdW": 4.46}, "with the guest never resting on a host atom's site": {"lowest such form over the lowest of all, eV": {"r²SCAN": 4.47, "PBEsol": 4.41, "RPBE": 4.31, "optB86b-vdW": 4.29}, "migration barrier from that form, eV": {"r²SCAN": 0.1, "PBEsol": 0.08, "RPBE": 0.07, "optB86b-vdW": 0.09}}, "agreement": "r²SCAN, PBEsol, RPBE and optB86b-vdW put the migration barrier from 4.38 to 4.57 eV, a spread of 4% of r²SCAN's value."}, "rates": {"about": "Each is log₁₀ of a rate in s⁻¹, as ν exp(−E/kT) with that functional's energy. ν is 1.7 THz, the frequency in a sine-shaped well of the limiting hop's r²SCAN height, length and mass. That leaves out the entropy and the number of equivalent hops, which can add two or more decades, and an error of 0.1 eV is 0.75 decades at 400 °C.", "one interstitial's passages over the highest saddle": {"100 °C": {"r²SCAN": -49.5, "PBEsol": -48.5, "RPBE": -47.0, "optB86b-vdW": -47.0}, "400 °C": {"r²SCAN": -22.0, "PBEsol": -21.4, "RPBE": -20.6, "optB86b-vdW": -20.6}, "800 °C": {"r²SCAN": -9.2, "PBEsol": -8.9, "RPBE": -8.4, "optB86b-vdW": -8.3}}}, "the lowest form, in r²SCAN": {"form": "The guest is on a site of B, 0.02 Å from its centre. Empty or shared site: B (1.8 Å from the guest). An atom of B (2.1 Å from the guest) lies off the sites, 1.55 Å from an atom of B. An atom of B (2.1 Å from the guest) lies off the sites, 1.55 Å from an atom of B.", "guest's nearest atoms' distances, Å": {"B": [2.02, 2.02, 2.08, 2.08]}, "guest's moment, μB": 0.0, "relaxation volume, Å³": 25.6, "atoms around the guest (x y z from it, Å)": "B 1.76 0.98 0.00; B 0.03 -2.02 0.00; B -1.68 0.96 -0.78; B -1.68 0.96 0.78; Nb 1.65 -0.96 1.81; Nb 1.65 -0.96 -1.81; Nb 0.05 1.89 -1.88; Nb 0.05 1.89 1.88; Nb -1.61 -1.00 -1.88; Nb -1.61 -1.00 1.88; B -1.58 2.57 0.00; B -3.02 0.07 0.00; B 1.58 2.69 0.00; B -1.54 -2.72 0.00; B 3.16 -0.01 0.00; B 1.59 -2.73 0.00; B 0.02 -0.02 3.36; B 0.02 -0.02 -3.37"}, "the highest saddle, in r²SCAN": {"on a hop in which": "the guest moves 0.97 Å", "guest's nearest atoms' distances, Å": {"B": [2.04, 2.04, 2.23, 2.23], "Nb": [2.28, 2.28, 2.49]}, "guest's Bader charge, e": -0.88, "guest's Bader volume, Å³": 14.8, "guest's moment, μB": 0.0, "relaxation volume, Å³": 28.5, "atoms around the guest (x y z from it, Å)": "B 0.00 -0.49 1.98; B 0.00 -0.49 -1.98; B 0.00 1.35 1.77; B 0.00 1.35 -1.78; Nb -2.18 0.65 0.00; Nb 2.18 0.65 0.00; Nb 0.00 -2.49 0.00; B -1.59 -1.34 1.74; B 1.59 -1.34 1.74; B -1.59 -1.34 -1.74; B 1.59 -1.34 -1.74; Nb 0.00 3.11 0.00; B -1.58 2.24 1.72; B 1.59 2.24 1.72; B -1.58 2.24 -1.73; B 1.59 2.24 -1.73"}, "path": {"about": "Energies here are r²SCAN's with the quicker settings, over form A, which is the lowest with the final ones. These hops can be repeated without end, and each round advances the guest by 1.55 Å along [1 1 0] on average.", "forms": {"A": {"energy, eV": 0.0, "form": "The guest is on a site of B, 0.02 Å from its centre. Empty or shared site: B (1.8 Å from the guest). An atom of B (2.1 Å from the guest) lies off the sites, 1.55 Å from an atom of B. An atom of B (2.1 Å from the guest) lies off the sites, 1.55 Å from an atom of B."}, "B": {"energy, eV": 4.45, "form": "The guest lies off the sites, 1.55 Å from the nearest. Empty or shared sites: Nb (1.6 Å from the guest), Nb (1.6 Å from the guest). An atom of Nb (2.3 Å from the guest) lies off the sites, 2.21 Å from an atom of B. An atom of Nb (2.3 Å from the guest) lies off the sites, 2.21 Å from an atom of B."}, "C": {"energy, eV": 4.52, "form": "The guest lies off the sites, 1.32 Å from the nearest."}}, "hops": [{"from": "B", "to": "C", "in which": "the guest moves 0.97 Å", "top, eV": 4.57}, {"from": "C", "to": "B", "in which": "the guest moves 0.97 Å", "top, eV": 4.57}]}, "notes_on_the_results": {"doubts": ["In r²SCAN this ideal crystal would gain by forming vacancies at any chemical potentials, so a real one probably differs from it, and nothing is given for an equilibrium."]}, "run_times": ["r²SCAN relaxation of the perfect supercell, in our DFT code (192 atoms): 84 s on 16 vCPUs (AMD EPYC).", "r²SCAN single points at the full cutoff, on the fine mesh with a search for lower electronic states, and on the coarse mesh, in our DFT code, 5 runs (192 to 193 atoms): 38 to 45 s each on one H100.", "single points in PBEsol, RPBE, optB86b-vdW, in our DFT code, 2 runs (192 to 193 atoms): 14 to 31 s each on one H100.", "relaxations of a reference crystal or molecule in each functional, in our DFT code, 8 runs (1 to 36 atoms): 7 to 83 s each on 8 vCPUs (AMD EPYC, AMD EPYC 9755, Intel Xeon 6975P-C).", "a search for forms and paths with the learned potential PET-OMat-S 1.0, which only proposes structures (193 atoms): 2,615 s on 8 vCPUs (AMD EPYC).", "a stretch of the search for the lowest path, which is many r²SCAN relaxations and elastic bands, in our DFT code, 2 runs (193 atoms): 1,048 to 1,872 s each on one H100.", "a search for forms and paths with the learned potential PET-MAD-S 1.6, which only proposes structures (193 atoms): 8,008 s on 8 vCPUs (Intel Xeon)."]}